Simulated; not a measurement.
{"formula": "Sc3Ni2Ag", "space_group": "P4/mmm", "property": "Bader charges", "method": {"name": "r²SCAN, with Bader's analysis of the density", "program": "our DFT code", "known_error": "In our tests on over 100 crystals, our DFT code's and VASP's mean charges of an element differed by 0.01 e in the median, and by about 0.3 e at most, in perchlorates, where our DFT code's match a calculation with all the electrons."}, "notes": ["A Bader charge is not an oxidation state: in a salt it's usually smaller, and in an alloy it also counts how the atoms share the space.", "Our own script averages the atoms' charges, and gives any maximum of the density on a bond between two like atoms of a non-metal or metalloid to those atoms.", "Electrons between the atoms, as in an electride, count as an atom's unless the density has a maximum there."], "values": {"mean_charges_e": {"Sc": 1.49, "Ni": -1.61, "Ag": -1.25}, "mean_basin_volumes_Å3": {"Sc": 11.3, "Ni": 21.3, "Ag": 25.5}}, "structure": {"cell": {"a": 3.187, "c": 10.048}, "sites": [["Sc", "1a", 0, 0, 0], ["Sc", "2g", 0, 0, 0.3077], ["Ni", "2h", 0.5, 0.5, 0.1559], ["Ag", "1d", 0.5, 0.5, 0.5]], "relaxed_in": "r²SCAN", "starting_structure": "a guess, made by putting other elements into another crystal's structure, and relaxing or resizing it with learned potentials"}, "ground_state": {"method": "r²SCAN", "program": "our DFT code", "energy_above_hull_meV_per_atom": 0, "magnetic_order": "none"}, "run_times": {"this_property": ["Our DFT code, r²SCAN single point with Bader charges (6 atoms, 864 k-points): 16 s on 4 vCPUs (AMD EPYC)."]}}